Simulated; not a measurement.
{"formula": "WRh4Pt4", "space_group": "I4/mmm", "property": "electric field gradients and quadrupole couplings", "method": {"name": "r²SCAN", "program": "dft", "known_error": "These runs use's own PAW data, which differ from the ground state's."}, "notes": ["The gradients are for atoms at rest. Vzz is the tensor's principal value of largest size.", "Spin–orbit coupling is left out, which can move the gradients at and beside W and Pt. In our tests it moved some heavy elements' by next to nothing, and Bi's in Bi₂Se₃ by over half.", "We haven't compared a gradient at W and Pt with measurement, so the known error doesn't cover it."], "caution": "Some of these results are doubtful; see the notes after them.", "structure": {"cell": {"a": 8.197, "c": 3.898}, "sites": [["W", "2a", 0, 0, 0], ["Rh", "8i", 0.3311, 0, 0], ["Pt", "8h", 0.3363, 0.3363, 0]], "relaxed_in": "r²SCAN", "starting_structure": "a guess, made by putting other elements into another crystal's structure, and relaxing or resizing it with learned potentials"}, "values": {"sites": {"W": {"Vzz_1e21_V_per_m2": -2.82, "asymmetry": 0.0}, "Rh": {"Vzz_1e21_V_per_m2": -0.66, "asymmetry": 0.45}, "Pt": {"Vzz_1e21_V_per_m2": -3.32, "asymmetry": 0.25, "Vzz_axis": "at right angles to c"}}}, "ground_state": {"method": "r²SCAN", "program": "dft", "energy_above_hull_meV_per_atom": 5, "magnetic_order": "none"}, "notes_on_the_results": {"notes": ["By Löwdin's projections in the DFT code, Pt's d orbitals hold 8.86 electrons, and dxy + dx²−y² − (dxz + dyz)/2 − dz² is 0.00, with z along the axis of Vzz. These counts move charge from anions to cations, so they compare only between sites with like neighbours, and to about 0.03 electron. A positive imbalance makes Vzz more positive, but uneven p orbitals, which aren't counted, often outweigh it.", "The gradient at Pt is what is left of large parts that cancel.", "At W and Rh, a coarser mesh of k-points may change the gradient by up to a quarter, or by 0.04 × 10²¹ V/m² where it is small."]}, "run_times": {"this_property": ["r²SCAN single point with electric field gradients (9 atoms, 3,000 k-points): 87 s on 4 vCPUs (Intel Xeon).", "r²SCAN single point with electric field gradients on a coarser k-mesh as a check (9 atoms, 1,536 k-points): 48 s on 4 vCPUs (Intel Xeon).", "r²SCAN single point (9 atoms, 648 k-points): 30 s on 4 vCPUs (AMD EPYC).", "Together these used 11 vCPU-minutes."]}}